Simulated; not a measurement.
{"series": "Diffusion of Cl as an interstitial along grain boundaries of TaN (WC type)", "what_changes": "the boundary", "about": "These values are gathered from the members' own records, and the series may have further members that aren't given here. A pair of members is compared in the methods that have both. The methods disagree on it if two put it in opposite orders, each by more than any stated margin, and it's otherwise too close to tell if one is within that margin. Signs are counted likewise. A percentage is null where the mean size is within the margin. Agreement between methods doesn't show that they're right.", "quantities": [{"quantity": "migration barrier in the easiest direction, in eV", "methods_and_checks": ["r²SCAN forms and saddles in the DFT code, from a learned potential's search, with the other methods as single points on those structures, scaled to their own lattices. They're at 0 K, with one defect in a small periodic cell. Each migration barrier counts from the lowest state in its own cell, so a boundary that binds the mover can have a higher one than the crystal and still carry more. A migration barrier leaves out the cost of forming the defect. No antisites were sought. Too few measurements could be compared to pass or fail our migration barriers in conducting compounds. The mean error of r²SCAN was 1.56 eV for 3 loosely measured activation energies of guests in films of TiN (205% of their size, with all of ours too high). Such measurements disagree widely, and a film may have open gaps between its grains."], "members": [{"member": "(10-12) twin boundary", "note": "At the boundary its lowest form is Cl on N and what that has displaced, which in r²SCAN is 1.25 eV under the lowest listed one with no antisite. In the perfect crystal its lowest form is Cl on N and what that has displaced, which in r²SCAN is 2.86 eV under the lowest listed one with no antisite. For Cl as an interstitial, at the boundary: its lowest form has an atom on another element's site, and might come apart. Such forms weren't sought systematically, so other cells may have one that was missed. In r²SCAN, at the relaxations' settings, it lies 1.26 eV under the lowest relaxed form with none, from which its barriers would be that much lower. For Cl as an interstitial, at the boundary: its lowest form also has N of the clean cell over 0.7 Å from any site, as when the guest pushes an atom aside or takes its place.", "r²SCAN": 2.02, "PBEsol": 1.81, "RPBE": 1.93}, {"member": "(10-11) twin boundary", "note": "At the boundary its lowest form is Cl on N and what that has displaced, which in r²SCAN is 1.50 eV under the lowest listed one with no antisite. In the perfect crystal its lowest form is Cl on N and what that has displaced, which in r²SCAN is 2.86 eV under the lowest listed one with no antisite. For Cl as an interstitial, at the boundary: its lowest form has an atom on another element's site, and might come apart. Such forms weren't sought systematically, so other cells may have one that was missed. In r²SCAN, at the relaxations' settings, it lies 1.48 eV under the lowest relaxed form with none, from which its barriers would be that much lower. Its routes don't pass that form, so its barriers assume equilibrium between the forms, and leaving it may take more. For Cl as an interstitial, at the boundary: its route along [1-210] passes a form with an atom on another element's site, and such routes weren't sought systematically. For Cl as an interstitial, at the boundary: its lowest form also has N of the clean cell over 0.7 Å from any site, as when the guest pushes an atom aside or takes its place.", "r²SCAN": 3.9, "PBEsol": 3.86, "RPBE": 3.46}, {"member": "Σ7 (21-30) twin boundary", "note": "In the perfect crystal its lowest form is Cl on N and what that has displaced, which in r²SCAN is 2.86 eV under the lowest listed one with no antisite.", "r²SCAN": 3.0, "PBEsol": 2.72, "RPBE": 2.57}, {"member": "(11-21) twin boundary", "note": "At the boundary its lowest form is Cl on N and what that has displaced, which in r²SCAN is 1.68 eV under the lowest listed one with no antisite. In the perfect crystal its lowest form is Cl on N and what that has displaced, which in r²SCAN is 2.86 eV under the lowest listed one with no antisite. For Cl as an interstitial, at the boundary: in this narrow cell it can travel through its periodic image, by a closed row of displaced atoms or by leaving a part of itself behind, which is no lone defect's route. Such forms, and the hops whose proposed paths do so, were set aside. For Cl as an interstitial, at the boundary: its lowest form has an atom on another element's site, and might come apart. Such forms weren't sought systematically, so other cells may have one that was missed. In r²SCAN, at the relaxations' settings, it lies 1.36 eV under the lowest relaxed form with none, from which its barriers would be that much lower. The relaxed hops of its routes don't pass that form, so its barriers assume equilibrium between the forms, and leaving it may take more. For Cl as an interstitial, at the boundary: its route along [1-100] passes a form with an atom on another element's site, and such routes weren't sought systematically. For Cl as an interstitial, at the boundary: its lowest form also has N and Ta of the clean cell over 0.7 Å from any site, as when the guest pushes an atom aside or takes its place.", "r²SCAN": 2.94, "PBEsol": 2.6, "RPBE": 2.46}, {"member": "(11-22) twin boundary", "note": "In the perfect crystal its lowest form is Cl on N and what that has displaced, which in r²SCAN is 2.86 eV under the lowest listed one with no antisite.", "r²SCAN": 0.45, "PBEsol": 0.46, "RPBE": 0.41}], "agreement": {"margin": 0.05, "all methods": {"on_each_member's_sign": {"agree": 5, "disagree": 0}, "on_each_pair's_order": {"agree": 10, "disagree": 0}}, "PBEsol against r²SCAN": {"on_each_member's_sign": {"agree": 5, "disagree": 0}, "on_each_pair's_order": {"agree": 10, "disagree": 0}, "mean_difference": -0.172, "mean_absolute_difference_as_percent_of_the_mean_size": 7.1, "mean_absolute_difference_in_changes_between_members_as_percent_of_their_mean_size": 11.9}, "RPBE against r²SCAN": {"on_each_member's_sign": {"agree": 5, "disagree": 0}, "on_each_pair's_order": {"agree": 10, "disagree": 0}, "mean_difference": -0.296, "mean_absolute_difference_as_percent_of_the_mean_size": 12.0, "mean_absolute_difference_in_changes_between_members_as_percent_of_their_mean_size": 15.6}}}, {"quantity": "segregation energy of the lowest state, in eV (negative where it's bound)", "methods_and_checks": ["r²SCAN forms and saddles in the DFT code, from a learned potential's search, with the other methods as single points on those structures, scaled to their own lattices. They're at 0 K, with one defect in a small periodic cell. Each migration barrier counts from the lowest state in its own cell, so a boundary that binds the mover can have a higher one than the crystal and still carry more. A migration barrier leaves out the cost of forming the defect. No antisites were sought. Too few measurements could be compared to pass or fail our migration barriers in conducting compounds. The mean error of r²SCAN was 1.56 eV for 3 loosely measured activation energies of guests in films of TiN (205% of their size, with all of ours too high). Such measurements disagree widely, and a film may have open gaps between its grains. The perfect crystal's energy, from which a segregation energy counts, is corrected to a cell of 432 sites, by r²SCAN's change there, in every method. "], "members": [{"member": "(10-12) twin boundary", "note": "At the boundary its lowest form is Cl on N and what that has displaced, which in r²SCAN is 1.25 eV under the lowest listed one with no antisite. In the perfect crystal its lowest form is Cl on N and what that has displaced, which in r²SCAN is 2.86 eV under the lowest listed one with no antisite. For Cl as an interstitial, at the boundary: its lowest form has an atom on another element's site, and might come apart. Such forms weren't sought systematically, so other cells may have one that was missed. In r²SCAN, at the relaxations' settings, it lies 1.26 eV under the lowest relaxed form with none, from which its barriers would be that much lower. For Cl as an interstitial, at the boundary: its lowest form also has N of the clean cell over 0.7 Å from any site, as when the guest pushes an atom aside or takes its place. For Cl as an interstitial, in the perfect crystal: its lowest form has an atom on another element's site, and might come apart. Such forms weren't sought systematically, so other cells may have one that was missed. In r²SCAN, at the relaxations' settings, it lies 2.86 eV under the lowest relaxed form with none, from which its barriers would be that much lower. Its routes don't pass that form, so its barriers assume equilibrium between the forms, and leaving it may take more. For Cl as an interstitial, in the perfect crystal: its lowest form also has N of the clean cell over 0.7 Å from any site, as when the guest pushes an atom aside or takes its place.", "r²SCAN": -7.1, "PBEsol": -6.95, "RPBE": -6.47}, {"member": "(10-11) twin boundary", "note": "At the boundary its lowest form is Cl on N and what that has displaced, which in r²SCAN is 1.50 eV under the lowest listed one with no antisite. In the perfect crystal its lowest form is Cl on N and what that has displaced, which in r²SCAN is 2.86 eV under the lowest listed one with no antisite. For Cl as an interstitial, at the boundary: its lowest form has an atom on another element's site, and might come apart. Such forms weren't sought systematically, so other cells may have one that was missed. In r²SCAN, at the relaxations' settings, it lies 1.48 eV under the lowest relaxed form with none, from which its barriers would be that much lower. Its routes don't pass that form, so its barriers assume equilibrium between the forms, and leaving it may take more. For Cl as an interstitial, at the boundary: its route along [1-210] passes a form with an atom on another element's site, and such routes weren't sought systematically. For Cl as an interstitial, at the boundary: its lowest form also has N of the clean cell over 0.7 Å from any site, as when the guest pushes an atom aside or takes its place. For Cl as an interstitial, in the perfect crystal: its lowest form has an atom on another element's site, and might come apart. Such forms weren't sought systematically, so other cells may have one that was missed. In r²SCAN, at the relaxations' settings, it lies 2.86 eV under the lowest relaxed form with none, from which its barriers would be that much lower. Its routes don't pass that form, so its barriers assume equilibrium between the forms, and leaving it may take more. For Cl as an interstitial, in the perfect crystal: its lowest form also has N of the clean cell over 0.7 Å from any site, as when the guest pushes an atom aside or takes its place.", "r²SCAN": -4.7, "PBEsol": -4.61, "RPBE": -4.31}, {"member": "Σ7 (21-30) twin boundary", "note": "In the perfect crystal its lowest form is Cl on N and what that has displaced, which in r²SCAN is 2.86 eV under the lowest listed one with no antisite. For Cl as an interstitial, in the perfect crystal: its lowest form has an atom on another element's site, and might come apart. Such forms weren't sought systematically, so other cells may have one that was missed. In r²SCAN, at the relaxations' settings, it lies 2.86 eV under the lowest relaxed form with none, from which its barriers would be that much lower. Its routes don't pass that form, so its barriers assume equilibrium between the forms, and leaving it may take more. For Cl as an interstitial, in the perfect crystal: its lowest form also has N of the clean cell over 0.7 Å from any site, as when the guest pushes an atom aside or takes its place.", "r²SCAN": -8.44, "PBEsol": -8.17, "RPBE": -7.66}, {"member": "(11-21) twin boundary", "note": "At the boundary its lowest form is Cl on N and what that has displaced, which in r²SCAN is 1.68 eV under the lowest listed one with no antisite. In the perfect crystal its lowest form is Cl on N and what that has displaced, which in r²SCAN is 2.86 eV under the lowest listed one with no antisite. For Cl as an interstitial, at the boundary: in this narrow cell it can travel through its periodic image, by a closed row of displaced atoms or by leaving a part of itself behind, which is no lone defect's route. Such forms, and the hops whose proposed paths do so, were set aside. For Cl as an interstitial, at the boundary: its lowest form has an atom on another element's site, and might come apart. Such forms weren't sought systematically, so other cells may have one that was missed. In r²SCAN, at the relaxations' settings, it lies 1.36 eV under the lowest relaxed form with none, from which its barriers would be that much lower. The relaxed hops of its routes don't pass that form, so its barriers assume equilibrium between the forms, and leaving it may take more. For Cl as an interstitial, at the boundary: its route along [1-100] passes a form with an atom on another element's site, and such routes weren't sought systematically. For Cl as an interstitial, at the boundary: its lowest form also has N and Ta of the clean cell over 0.7 Å from any site, as when the guest pushes an atom aside or takes its place. For Cl as an interstitial, in the perfect crystal: its lowest form has an atom on another element's site, and might come apart. Such forms weren't sought systematically, so other cells may have one that was missed. In r²SCAN, at the relaxations' settings, it lies 2.86 eV under the lowest relaxed form with none, from which its barriers would be that much lower. Its routes don't pass that form, so its barriers assume equilibrium between the forms, and leaving it may take more. For Cl as an interstitial, in the perfect crystal: its lowest form also has N of the clean cell over 0.7 Å from any site, as when the guest pushes an atom aside or takes its place.", "r²SCAN": -4.15, "PBEsol": -4.1, "RPBE": -4.07}, {"member": "(11-22) twin boundary", "note": "In the perfect crystal its lowest form is Cl on N and what that has displaced, which in r²SCAN is 2.86 eV under the lowest listed one with no antisite. For Cl as an interstitial, in the perfect crystal: its lowest form has an atom on another element's site, and might come apart. Such forms weren't sought systematically, so other cells may have one that was missed. In r²SCAN, at the relaxations' settings, it lies 2.86 eV under the lowest relaxed form with none, from which its barriers would be that much lower. Its routes don't pass that form, so its barriers assume equilibrium between the forms, and leaving it may take more. For Cl as an interstitial, in the perfect crystal: its lowest form also has N of the clean cell over 0.7 Å from any site, as when the guest pushes an atom aside or takes its place.", "r²SCAN": -8.99, "PBEsol": -8.84, "RPBE": -8.27}], "agreement": {"margin": 0.05, "all methods": {"on_each_member's_sign": {"agree": 5, "disagree": 0}, "on_each_pair's_order": {"agree": 10, "disagree": 0}}, "PBEsol against r²SCAN": {"on_each_member's_sign": {"agree": 5, "disagree": 0}, "on_each_pair's_order": {"agree": 10, "disagree": 0}, "mean_difference": 0.142, "mean_absolute_difference_as_percent_of_the_mean_size": 2.1, "mean_absolute_difference_in_changes_between_members_as_percent_of_their_mean_size": 3.7}, "RPBE against r²SCAN": {"on_each_member's_sign": {"agree": 5, "disagree": 0}, "on_each_pair's_order": {"agree": 10, "disagree": 0}, "mean_difference": 0.52, "mean_absolute_difference_as_percent_of_the_mean_size": 7.8, "mean_absolute_difference_in_changes_between_members_as_percent_of_their_mean_size": 12.9}}}, {"quantity": "migration barrier in the easiest direction less the perfect crystal's, in eV", "methods_and_checks": ["r²SCAN forms and saddles in the DFT code, from a learned potential's search, with the other methods as single points on those structures, scaled to their own lattices. They're at 0 K, with one defect in a small periodic cell. Each migration barrier counts from the lowest state in its own cell, so a boundary that binds the mover can have a higher one than the crystal and still carry more. A migration barrier leaves out the cost of forming the defect. No antisites were sought. Too few measurements could be compared to pass or fail our migration barriers in conducting compounds. The mean error of r²SCAN was 1.56 eV for 3 loosely measured activation energies of guests in films of TiN (205% of their size, with all of ours too high). Such measurements disagree widely, and a film may have open gaps between its grains."], "members": [{"member": "(10-12) twin boundary", "note": "At the boundary its lowest form is Cl on N and what that has displaced, which in r²SCAN is 1.25 eV under the lowest listed one with no antisite. In the perfect crystal its lowest form is Cl on N and what that has displaced, which in r²SCAN is 2.86 eV under the lowest listed one with no antisite. For Cl as an interstitial, at the boundary: its lowest form has an atom on another element's site, and might come apart. Such forms weren't sought systematically, so other cells may have one that was missed. In r²SCAN, at the relaxations' settings, it lies 1.26 eV under the lowest relaxed form with none, from which its barriers would be that much lower. For Cl as an interstitial, at the boundary: its lowest form also has N of the clean cell over 0.7 Å from any site, as when the guest pushes an atom aside or takes its place. For Cl as an interstitial, in the perfect crystal: its lowest form has an atom on another element's site, and might come apart. Such forms weren't sought systematically, so other cells may have one that was missed. In r²SCAN, at the relaxations' settings, it lies 2.86 eV under the lowest relaxed form with none, from which its barriers would be that much lower. Its routes don't pass that form, so its barriers assume equilibrium between the forms, and leaving it may take more. For Cl as an interstitial, in the perfect crystal: its lowest form also has N of the clean cell over 0.7 Å from any site, as when the guest pushes an atom aside or takes its place.", "r²SCAN": -2.16, "PBEsol": -1.79, "RPBE": -1.73}, {"member": "(10-11) twin boundary", "note": "At the boundary its lowest form is Cl on N and what that has displaced, which in r²SCAN is 1.50 eV under the lowest listed one with no antisite. In the perfect crystal its lowest form is Cl on N and what that has displaced, which in r²SCAN is 2.86 eV under the lowest listed one with no antisite. For Cl as an interstitial, at the boundary: its lowest form has an atom on another element's site, and might come apart. Such forms weren't sought systematically, so other cells may have one that was missed. In r²SCAN, at the relaxations' settings, it lies 1.48 eV under the lowest relaxed form with none, from which its barriers would be that much lower. Its routes don't pass that form, so its barriers assume equilibrium between the forms, and leaving it may take more. For Cl as an interstitial, at the boundary: its route along [1-210] passes a form with an atom on another element's site, and such routes weren't sought systematically. For Cl as an interstitial, at the boundary: its lowest form also has N of the clean cell over 0.7 Å from any site, as when the guest pushes an atom aside or takes its place. For Cl as an interstitial, in the perfect crystal: its lowest form has an atom on another element's site, and might come apart. Such forms weren't sought systematically, so other cells may have one that was missed. In r²SCAN, at the relaxations' settings, it lies 2.86 eV under the lowest relaxed form with none, from which its barriers would be that much lower. Its routes don't pass that form, so its barriers assume equilibrium between the forms, and leaving it may take more. For Cl as an interstitial, in the perfect crystal: its lowest form also has N of the clean cell over 0.7 Å from any site, as when the guest pushes an atom aside or takes its place.", "r²SCAN": -0.27, "PBEsol": 0.26, "RPBE": -0.2}, {"member": "Σ7 (21-30) twin boundary", "note": "In the perfect crystal its lowest form is Cl on N and what that has displaced, which in r²SCAN is 2.86 eV under the lowest listed one with no antisite. For Cl as an interstitial, in the perfect crystal: its lowest form has an atom on another element's site, and might come apart. Such forms weren't sought systematically, so other cells may have one that was missed. In r²SCAN, at the relaxations' settings, it lies 2.86 eV under the lowest relaxed form with none, from which its barriers would be that much lower. Its routes don't pass that form, so its barriers assume equilibrium between the forms, and leaving it may take more. For Cl as an interstitial, in the perfect crystal: its lowest form also has N of the clean cell over 0.7 Å from any site, as when the guest pushes an atom aside or takes its place.", "r²SCAN": -1.18, "PBEsol": -0.88, "RPBE": -1.09}, {"member": "(11-21) twin boundary", "note": "At the boundary its lowest form is Cl on N and what that has displaced, which in r²SCAN is 1.68 eV under the lowest listed one with no antisite. In the perfect crystal its lowest form is Cl on N and what that has displaced, which in r²SCAN is 2.86 eV under the lowest listed one with no antisite. For Cl as an interstitial, at the boundary: in this narrow cell it can travel through its periodic image, by a closed row of displaced atoms or by leaving a part of itself behind, which is no lone defect's route. Such forms, and the hops whose proposed paths do so, were set aside. For Cl as an interstitial, at the boundary: its lowest form has an atom on another element's site, and might come apart. Such forms weren't sought systematically, so other cells may have one that was missed. In r²SCAN, at the relaxations' settings, it lies 1.36 eV under the lowest relaxed form with none, from which its barriers would be that much lower. The relaxed hops of its routes don't pass that form, so its barriers assume equilibrium between the forms, and leaving it may take more. For Cl as an interstitial, at the boundary: its route along [1-100] passes a form with an atom on another element's site, and such routes weren't sought systematically. For Cl as an interstitial, at the boundary: its lowest form also has N and Ta of the clean cell over 0.7 Å from any site, as when the guest pushes an atom aside or takes its place. For Cl as an interstitial, in the perfect crystal: its lowest form has an atom on another element's site, and might come apart. Such forms weren't sought systematically, so other cells may have one that was missed. In r²SCAN, at the relaxations' settings, it lies 2.86 eV under the lowest relaxed form with none, from which its barriers would be that much lower. Its routes don't pass that form, so its barriers assume equilibrium between the forms, and leaving it may take more. For Cl as an interstitial, in the perfect crystal: its lowest form also has N of the clean cell over 0.7 Å from any site, as when the guest pushes an atom aside or takes its place.", "r²SCAN": -1.24, "PBEsol": -1.0, "RPBE": -1.2}, {"member": "(11-22) twin boundary", "note": "In the perfect crystal its lowest form is Cl on N and what that has displaced, which in r²SCAN is 2.86 eV under the lowest listed one with no antisite. For Cl as an interstitial, in the perfect crystal: its lowest form has an atom on another element's site, and might come apart. Such forms weren't sought systematically, so other cells may have one that was missed. In r²SCAN, at the relaxations' settings, it lies 2.86 eV under the lowest relaxed form with none, from which its barriers would be that much lower. Its routes don't pass that form, so its barriers assume equilibrium between the forms, and leaving it may take more. For Cl as an interstitial, in the perfect crystal: its lowest form also has N of the clean cell over 0.7 Å from any site, as when the guest pushes an atom aside or takes its place.", "r²SCAN": -3.73, "PBEsol": -3.14, "RPBE": -3.25}], "agreement": {"margin": 0.05, "all methods": {"on_each_member's_sign": {"agree": 4, "disagree": 1}, "on_each_pair's_order": {"agree": 10, "disagree": 0}}, "PBEsol against r²SCAN": {"on_each_member's_sign": {"agree": 4, "disagree": 1}, "on_each_pair's_order": {"agree": 10, "disagree": 0}, "mean_difference": 0.406, "mean_absolute_difference_as_percent_of_the_mean_size": 23.7, "mean_absolute_difference_in_changes_between_members_as_percent_of_their_mean_size": 11.8}, "RPBE against r²SCAN": {"on_each_member's_sign": {"agree": 5, "disagree": 0}, "on_each_pair's_order": {"agree": 10, "disagree": 0}, "mean_difference": 0.222, "mean_absolute_difference_as_percent_of_the_mean_size": 12.9, "mean_absolute_difference_in_changes_between_members_as_percent_of_their_mean_size": 15.7}}}, {"quantity": "activation energy of that mover's dilute flux in the easiest direction less the perfect crystal's, in eV (with the segregation energy counted)", "methods_and_checks": ["r²SCAN forms and saddles in the DFT code, from a learned potential's search, with the other methods as single points on those structures, scaled to their own lattices. They're at 0 K, with one defect in a small periodic cell. Each migration barrier counts from the lowest state in its own cell, so a boundary that binds the mover can have a higher one than the crystal and still carry more. A migration barrier leaves out the cost of forming the defect. No antisites were sought. Too few measurements could be compared to pass or fail our migration barriers in conducting compounds. The mean error of r²SCAN was 1.56 eV for 3 loosely measured activation energies of guests in films of TiN (205% of their size, with all of ours too high). Such measurements disagree widely, and a film may have open gaps between its grains. The perfect crystal's energy, from which a segregation energy counts, is corrected to a cell of 432 sites, by r²SCAN's change there, in every method. "], "members": [{"member": "(10-12) twin boundary", "note": "At the boundary its lowest form is Cl on N and what that has displaced, which in r²SCAN is 1.25 eV under the lowest listed one with no antisite. In the perfect crystal its lowest form is Cl on N and what that has displaced, which in r²SCAN is 2.86 eV under the lowest listed one with no antisite. For Cl as an interstitial, at the boundary: its lowest form has an atom on another element's site, and might come apart. Such forms weren't sought systematically, so other cells may have one that was missed. In r²SCAN, at the relaxations' settings, it lies 1.26 eV under the lowest relaxed form with none, from which its barriers would be that much lower. For Cl as an interstitial, at the boundary: its lowest form also has N of the clean cell over 0.7 Å from any site, as when the guest pushes an atom aside or takes its place. For Cl as an interstitial, in the perfect crystal: its lowest form has an atom on another element's site, and might come apart. Such forms weren't sought systematically, so other cells may have one that was missed. In r²SCAN, at the relaxations' settings, it lies 2.86 eV under the lowest relaxed form with none, from which its barriers would be that much lower. Its routes don't pass that form, so its barriers assume equilibrium between the forms, and leaving it may take more. For Cl as an interstitial, in the perfect crystal: its lowest form also has N of the clean cell over 0.7 Å from any site, as when the guest pushes an atom aside or takes its place.", "r²SCAN": -9.26, "PBEsol": -8.74, "RPBE": -8.21}, {"member": "(10-11) twin boundary", "note": "At the boundary its lowest form is Cl on N and what that has displaced, which in r²SCAN is 1.50 eV under the lowest listed one with no antisite. In the perfect crystal its lowest form is Cl on N and what that has displaced, which in r²SCAN is 2.86 eV under the lowest listed one with no antisite. For Cl as an interstitial, at the boundary: its lowest form has an atom on another element's site, and might come apart. Such forms weren't sought systematically, so other cells may have one that was missed. In r²SCAN, at the relaxations' settings, it lies 1.48 eV under the lowest relaxed form with none, from which its barriers would be that much lower. Its routes don't pass that form, so its barriers assume equilibrium between the forms, and leaving it may take more. For Cl as an interstitial, at the boundary: its route along [1-210] passes a form with an atom on another element's site, and such routes weren't sought systematically. For Cl as an interstitial, at the boundary: its lowest form also has N of the clean cell over 0.7 Å from any site, as when the guest pushes an atom aside or takes its place. For Cl as an interstitial, in the perfect crystal: its lowest form has an atom on another element's site, and might come apart. Such forms weren't sought systematically, so other cells may have one that was missed. In r²SCAN, at the relaxations' settings, it lies 2.86 eV under the lowest relaxed form with none, from which its barriers would be that much lower. Its routes don't pass that form, so its barriers assume equilibrium between the forms, and leaving it may take more. For Cl as an interstitial, in the perfect crystal: its lowest form also has N of the clean cell over 0.7 Å from any site, as when the guest pushes an atom aside or takes its place.", "r²SCAN": -4.98, "PBEsol": -4.35, "RPBE": -4.51}, {"member": "Σ7 (21-30) twin boundary", "note": "In the perfect crystal its lowest form is Cl on N and what that has displaced, which in r²SCAN is 2.86 eV under the lowest listed one with no antisite. For Cl as an interstitial, in the perfect crystal: its lowest form has an atom on another element's site, and might come apart. Such forms weren't sought systematically, so other cells may have one that was missed. In r²SCAN, at the relaxations' settings, it lies 2.86 eV under the lowest relaxed form with none, from which its barriers would be that much lower. Its routes don't pass that form, so its barriers assume equilibrium between the forms, and leaving it may take more. For Cl as an interstitial, in the perfect crystal: its lowest form also has N of the clean cell over 0.7 Å from any site, as when the guest pushes an atom aside or takes its place.", "r²SCAN": -9.61, "PBEsol": -9.05, "RPBE": -8.75}, {"member": "(11-21) twin boundary", "note": "At the boundary its lowest form is Cl on N and what that has displaced, which in r²SCAN is 1.68 eV under the lowest listed one with no antisite. In the perfect crystal its lowest form is Cl on N and what that has displaced, which in r²SCAN is 2.86 eV under the lowest listed one with no antisite. For Cl as an interstitial, at the boundary: in this narrow cell it can travel through its periodic image, by a closed row of displaced atoms or by leaving a part of itself behind, which is no lone defect's route. Such forms, and the hops whose proposed paths do so, were set aside. For Cl as an interstitial, at the boundary: its lowest form has an atom on another element's site, and might come apart. Such forms weren't sought systematically, so other cells may have one that was missed. In r²SCAN, at the relaxations' settings, it lies 1.36 eV under the lowest relaxed form with none, from which its barriers would be that much lower. The relaxed hops of its routes don't pass that form, so its barriers assume equilibrium between the forms, and leaving it may take more. For Cl as an interstitial, at the boundary: its route along [1-100] passes a form with an atom on another element's site, and such routes weren't sought systematically. For Cl as an interstitial, at the boundary: its lowest form also has N and Ta of the clean cell over 0.7 Å from any site, as when the guest pushes an atom aside or takes its place. For Cl as an interstitial, in the perfect crystal: its lowest form has an atom on another element's site, and might come apart. Such forms weren't sought systematically, so other cells may have one that was missed. In r²SCAN, at the relaxations' settings, it lies 2.86 eV under the lowest relaxed form with none, from which its barriers would be that much lower. Its routes don't pass that form, so its barriers assume equilibrium between the forms, and leaving it may take more. For Cl as an interstitial, in the perfect crystal: its lowest form also has N of the clean cell over 0.7 Å from any site, as when the guest pushes an atom aside or takes its place.", "r²SCAN": -5.38, "PBEsol": -5.1, "RPBE": -5.27}, {"member": "(11-22) twin boundary", "note": "In the perfect crystal its lowest form is Cl on N and what that has displaced, which in r²SCAN is 2.86 eV under the lowest listed one with no antisite. For Cl as an interstitial, in the perfect crystal: its lowest form has an atom on another element's site, and might come apart. Such forms weren't sought systematically, so other cells may have one that was missed. In r²SCAN, at the relaxations' settings, it lies 2.86 eV under the lowest relaxed form with none, from which its barriers would be that much lower. Its routes don't pass that form, so its barriers assume equilibrium between the forms, and leaving it may take more. For Cl as an interstitial, in the perfect crystal: its lowest form also has N of the clean cell over 0.7 Å from any site, as when the guest pushes an atom aside or takes its place.", "r²SCAN": -12.72, "PBEsol": -11.98, "RPBE": -11.52}], "agreement": {"margin": 0.05, "all methods": {"on_each_member's_sign": {"agree": 5, "disagree": 0}, "on_each_pair's_order": {"agree": 10, "disagree": 0}}, "PBEsol against r²SCAN": {"on_each_member's_sign": {"agree": 5, "disagree": 0}, "on_each_pair's_order": {"agree": 10, "disagree": 0}, "mean_difference": 0.546, "mean_absolute_difference_as_percent_of_the_mean_size": 6.5, "mean_absolute_difference_in_changes_between_members_as_percent_of_their_mean_size": 5.2}, "RPBE against r²SCAN": {"on_each_member's_sign": {"agree": 5, "disagree": 0}, "on_each_pair's_order": {"agree": 10, "disagree": 0}, "mean_difference": 0.738, "mean_absolute_difference_as_percent_of_the_mean_size": 8.8, "mean_absolute_difference_in_changes_between_members_as_percent_of_their_mean_size": 14.0}}}]}